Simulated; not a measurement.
{"material": "P2₁/c As₂Se₃(010) on I-42d ZnSnSb₂(110)", "family": "junctions of semiconductors and insulators", "design": {"substrate": "ZnSnSb2", "film": "As2Se3", "fit": 1}, "method": "One abrupt interface between two stoichiometric slabs in vacuum, at 0 K, with the film strained to the substrate. Indices are on the axes of each space group's standard setting. Each crystal was relaxed beforehand in r²SCAN+rVV10 in VASP. The learned potential PET-MAD ranked its faces and endings, and with D3 chose the arrangement, and but for magnetic metals and some other magnets set the film's thinning and inner displacements and each slab's far face, which DFT holds as they are. r²SCAN+rVV10 in our DFT code (PAW, 480 eV, dipole correction) relaxed up to 6 Å on each side of the interface, and the same atoms of each slab alone, for up to three pairs of endings. The values are those of the pair with the highest work of separation less the cost of its two cuts, which is the potential's less what the bare slabs gain in DFT. Band edges are those of the unstrained bulk crystals in HSE06, plus any spin–orbit shift from r²SCAN in VASP, lined up by the atoms' potentials in each slab's middle, and followed to the interface along any field there.", "check_against_measurements": {"summary": "The valence offsets were compared with published measurements on 103 pairs, whatever face was measured, and the conduction offsets on 40, many of them derived from measured gaps. They were 0.91 and 0.93 eV off (root mean square). Half of the valence offsets were within 0.38 eV, but 19 missed by over 1 eV, and the worst by 3.9 eV. Sorted afterwards, those with a face that is said to be made neutral by a partly filled plane, or with a warning of a field, did no better than predicting no change, and those with a gap of over 6 eV were about 1.2 eV off. The work and the dipole are unchecked. About a fifth of the library was added after this comparison: most of its magnets, ordered alloys and semimetals, every crystal of over 24 atoms, and those with Pr, Nd or a noble gas.", "properties": {"valence offset": {"bar": "missed, with a mean error in a change of 0.92 eV, against a bar of 0.35 and 1.76 for predicting no change", "least_change_taken_as_resolved": "0.95 eV"}, "conduction offset": {"bar": "missed, with a mean error in a change of 0.70 eV, against a bar of 0.35 and 1.42 for predicting no change", "least_change_taken_as_resolved": "0.95 eV"}}}, "known_limit": "Our DFT code often warns that a k-mesh, which is shifted off Γ, lacks the crystal's symmetry. For 107 bulk crystals with that warning, the HSE06 gaps were within 0.1 eV of VASP's. Its effect on the slabs is untested.", "warnings": ["Nothing tests how far the two crystals would react in time, or whether this interface could be grown. Other faces, endings or oxygen contents can give very different values."], "caution": "Some of these results are doubtful; see the notes after them.", "substrate": {"formula": "ZnSnSb2", "space_group": "I-42d", "lattice_lengths_A": [6.287, 6.287, 12.616], "face": "(110)", "cells_in_the_ending": 1, "outer_planes_before_relaxing": "ZnSnSb₂, ZnSnSb₂ at 2.3 Å", "on_the_relaxed_bare_face": "each element's outermost atom lies at a depth of 0.0 Å for Sb, 0.8 Å for Sn and 0.9 Å for Zn", "hse06_gap_eV": 0.36, "r2scan_rvv10_gap_without_spin_orbit_coupling_eV": 0.23, "spin_orbit_coupling_included": true, "bare_ionisation_energy_eV": 4.6, "bare_electron_affinity_eV": 4.24}, "film": {"formula": "As2Se3", "space_group": "P2_1/c", "lattice_lengths_A": [4.306, 9.982, 12.828], "face": "(010)", "cells_in_the_ending": 1, "outer_planes_before_relaxing": "Se₂, As₂Se at 1.0 Å, As₂Se at 2.2 Å, Se₂ at 3.0 Å", "on_the_relaxed_bare_face": "each element's outermost atom lies at a depth of 0.0 Å for Se and 0.8 Å for As", "note": "The lattice lengths are the unstrained crystal's, and the bare levels the strained film's.", "hse06_gap_eV": 1.96, "r2scan_rvv10_gap_without_spin_orbit_coupling_eV": 1.47, "spin_orbit_coupling_included": true, "bare_ionisation_energy_eV": 5.74, "bare_electron_affinity_eV": 3.78}, "fit": "2 cells of As₂Se₃(010) on 2 of ZnSnSb₂(110), with [100] along [1-10], in 112.2 Å² and 180 atoms; the film is strained by +4.3% and +3.0% in the plane and −1.7% along its normal", "values": {"valence_offset_eV": -0.93, "conduction_offset_eV": 0.67, "work_of_separation_J_per_m2": 0.41, "shortest_distance_across_A": 2.62, "interface_dipole_eV": 0.21, "alignment": "straddling (type I), with the lower conduction edge in ZnSnSb₂ and the higher valence edge in ZnSnSb₂"}, "standard_errors": {}, "definitions": {"valence_offset_eV": "The film's valence edge less the substrate's.", "conduction_offset_eV": "The film's conduction edge less the substrate's.", "work_of_separation_J_per_m2": "The energy to part the interface into two relaxed slabs, with the film still strained.", "shortest_distance_across_A": "The shortest distance between an atom of the substrate and one of the film.", "interface_dipole_eV": "How far joining raises the film's levels against the substrate's, from where a common vacuum level puts them."}, "search": ["the learned potential PET-MAD, with D3's dispersion, relaxed 32 placings, and has a work of separation of 0.40 J/m² for this one", "ZnSnSb₂ ends, before relaxing and in one cell of its face, in ZnSnSb₂, ZnSnSb₂ at 2.3 Å", "As₂Se₃ ends, before relaxing and in one cell of its face, in Se₂, As₂Se at 1.0 Å, As₂Se at 2.2 Å, Se₂ at 3.0 Å"], "other_endings": [], "bonding": "shortest distance across 2.62 Å (Se–Zn, the film's atom first); contacts within 1.17 times their covalent radii and 0.7 Å of both atoms' shortest: Se–Zn 1.8 per nm² at 2.62–2.83 Å, Se–Sn 1.8 per nm² at 2.64–2.77 Å, As–Sb 0.9 per nm² at 2.74 Å, Se–Sb 0.9 per nm² at 2.84 Å", "structure": {"cell_A": [[5.122, 7.268, 0.0], [-10.312, 7.268, 0.0], [0.0, 0.0, 60.48]], "symbols": "Sb Zn Sn Sb Sb Zn Sn Sb Sb Zn Sn Sb Sb Zn Sn Sb Sb Zn Sn Sb Sb Zn Sn Sb Sb Zn Sn Sb Sb Zn Sn Sb Sb Zn Sn Sb Sb Zn Sn Sb Sb Zn Sn Sb Sb Zn Sn Sb Sb Zn Sn Sb Sb Zn Sn Sb Sb Zn Sn Sb Sb Zn Sn Sb Sb Zn Sn Sb Sb Zn Sn Sb Sb Zn Sn Sb Sb Zn Sn Sb Se Se As As Se Se As As Se Se Se Se As As Se Se As As Se Se Se Se As As Se Se As As Se Se Se Se As As Se Se As As Se Se Se Se As As Se Se As As Se Se Se Se As As Se Se As As Se Se Se Se As As Se Se As As Se Se Se Se As As Se Se As As Se Se Se Se As As Se Se As As Se Se Se Se As As Se Se As As Se Se", "substrate_atoms": 80, "positions_from_the_learned_potential_A": [[-6.65, 10.03, 7.78], [0.83, 7.48, 8.54], [-1.62, 3.93, 8.53], [-1.46, 6.55, 7.74], [2.65, 6.46, 10.13], [-5.11, 14.47, 10.09], [2.55, 3.64, 10.22], [-0.06, 2.57, 10.39], [-1.38, 6.27, 12.32], [-1.3, 3.63, 12.45], [-6.45, 7.27, 12.45], [-6.39, 10.09, 12.57], [0.06, 2.82, 14.56], [2.56, 3.63, 14.68], [0.0, 0.0, 14.68], [2.48, 6.26, 14.8], [-6.53, 9.9, 16.78], [1.26, 7.27, 16.9], [-1.3, 3.63, 16.9], [-1.24, 6.46, 17.02], [2.62, 6.46, 19.0], [0.0, 0.0, 19.12], [2.56, 3.63, 19.12], [-0.08, 2.63, 19.24], [-1.37, 6.26, 21.23], [-1.3, 3.63, 21.34], [-6.45, 7.27, 21.34], [-6.39, 10.09, 21.46], [0.03, 2.84, 23.46], [2.52, 3.67, 23.52], [0.01, 0.02, 23.56], [2.48, 6.3, 23.7], [-6.5, 9.85, 25.51], [-6.42, 7.24, 25.81], [-1.29, 3.63, 25.84], [-1.22, 6.48, 25.94], [2.36, 6.38, 28.1], [4.83, 7.16, 27.72], [2.46, 3.59, 27.75], [-0.12, 2.51, 28.18], [1.07, 10.03, 7.78], [-6.89, 7.48, 8.54], [-4.22, 11.2, 8.53], [-9.18, 6.55, 7.74], [-5.07, 6.46, 10.13], [-2.51, 7.2, 10.09], [-5.17, 3.64, 10.22], [-2.65, 9.84, 10.39], [-3.98, 13.54, 12.32], [-3.89, 10.9, 12.45], [1.26, 7.27, 12.45], [-3.8, 2.82, 12.57], [-2.54, 10.09, 14.56], [-0.03, 10.9, 14.68], [-2.6, 7.27, 14.68], [-5.23, 6.26, 14.8], [1.19, 9.9, 16.78], [-6.45, 7.27, 16.9], [-3.89, 10.9, 16.9], [-8.95, 6.46, 17.02], [-5.1, 6.46, 19.0], [-2.6, 7.27, 19.12], [-0.03, 10.9, 19.12], [-2.67, 9.9, 19.24], [-3.97, 13.53, 21.23], [-3.89, 10.9, 21.34], [1.26, 7.27, 21.34], [-3.8, 2.82, 21.46], [-2.51, 10.06, 23.39], [-0.02, 10.87, 23.58], [-2.59, 7.24, 23.58], [-5.23, 6.23, 23.68], [1.19, 9.91, 25.73], [1.29, 7.26, 25.86], [-3.86, 10.84, 25.74], [-8.94, 6.39, 25.85], [-5.19, 6.76, 28.09], [-2.7, 7.52, 27.89], [-5.3, 3.98, 27.83], [-2.77, 10.16, 28.26], [-2.22, 4.63, 52.74], [-7.85, 8.63, 52.64], [-2.67, 6.89, 51.92], [-5.58, 8.97, 51.81], [-0.99, 1.36, 51.74], [-4.89, 6.81, 50.83], [-1.68, 3.49, 50.69], [-9.14, 8.73, 50.61], [-3.96, 3.14, 49.88], [-8.66, 6.47, 49.75], [1.17, 4.71, 47.86], [-3.54, 8.02, 47.62], [1.64, 2.45, 47.01], [-5.8, 7.67, 46.82], [-2.63, 4.36, 46.8], [-6.5, 9.81, 45.81], [-1.93, 2.22, 45.79], [-4.79, 4.27, 45.6], [0.34, 2.56, 44.99], [-5.26, 6.53, 44.75], [-2.19, 4.55, 42.95], [-7.79, 8.52, 42.7], [-2.66, 6.81, 42.1], [-5.52, 8.87, 41.91], [-0.94, 1.26, 41.89], [-4.82, 6.72, 40.89], [-1.64, 3.41, 40.87], [-9.1, 8.62, 40.68], [-3.91, 3.07, 40.08], [-8.63, 6.36, 39.83], [1.17, 4.71, 38.05], [-3.54, 8.02, 37.8], [1.64, 2.45, 37.19], [-5.8, 7.67, 37.01], [-2.63, 4.36, 36.98], [-6.5, 9.81, 36.0], [-1.93, 2.22, 35.97], [-4.79, 4.27, 35.78], [0.34, 2.56, 35.17], [-5.26, 6.53, 34.93], [-2.27, 4.43, 33.01], [-7.93, 8.26, 32.89], [-2.72, 6.62, 32.16], [-5.68, 8.54, 32.2], [-1.1, 1.14, 31.84], [-5.05, 6.41, 31.28], [-1.68, 3.28, 30.83], [-9.17, 8.4, 30.8], [1.07, 10.01, 30.01], [-3.72, 13.41, 29.88], [0.34, 8.27, 52.74], [-5.29, 12.27, 52.64], [-0.1, 10.52, 51.92], [-3.01, 12.6, 51.81], [1.57, 5.0, 51.74], [-2.33, 10.45, 50.83], [0.88, 7.13, 50.69], [-6.57, 12.37, 50.61], [-1.4, 6.78, 49.88], [-6.1, 10.11, 49.75], [-1.39, 1.08, 47.86], [-6.1, 4.38, 47.62], [4.21, 6.09, 47.01], [-3.24, 11.3, 46.82], [-0.06, 8.0, 46.8], [-3.94, 13.45, 45.81], [0.63, 5.85, 45.79], [-2.23, 7.91, 45.6], [2.9, 6.19, 44.99], [-2.7, 10.17, 44.75], [0.37, 8.18, 42.95], [-5.23, 12.16, 42.7], [-0.1, 10.44, 42.1], [-2.96, 12.5, 41.91], [1.62, 4.9, 41.89], [-2.26, 10.35, 40.89], [0.92, 7.04, 40.87], [-6.54, 12.26, 40.68], [-1.35, 6.71, 40.08], [-6.07, 10.0, 39.83], [-1.39, 1.08, 38.05], [-6.1, 4.38, 37.8], [4.21, 6.09, 37.19], [-3.24, 11.3, 37.01], [-0.06, 8.0, 36.98], [-3.94, 13.45, 36.0], [0.63, 5.85, 35.97], [-2.23, 7.91, 35.78], [2.9, 6.19, 35.17], [-2.7, 10.17, 34.93], [0.24, 8.06, 33.0], [-5.42, 11.84, 32.87], [-0.17, 10.25, 32.25], [-3.21, 12.29, 32.06], [1.41, 4.76, 31.8], [-2.44, 10.07, 31.35], [0.82, 6.86, 30.73], [-6.64, 12.13, 30.8], [-1.53, 6.37, 29.96], [-6.33, 9.92, 29.8]], "relaxed_positions_A": [[-6.65, 10.03, 7.78], [0.83, 7.48, 8.54], [-1.62, 3.93, 8.53], [-1.46, 6.55, 7.74], [2.65, 6.46, 10.13], [-5.11, 14.47, 10.09], [2.55, 3.64, 10.22], [-0.06, 2.57, 10.39], [-1.38, 6.27, 12.32], [-1.3, 3.63, 12.45], [-6.45, 7.27, 12.45], [-6.39, 10.09, 12.57], [0.06, 2.82, 14.56], [2.56, 3.63, 14.68], [0.0, 0.0, 14.68], [2.48, 6.26, 14.8], [-6.53, 9.9, 16.78], [1.26, 7.27, 16.9], [-1.3, 3.63, 16.9], [-1.24, 6.46, 17.02], [2.62, 6.46, 19.0], [0.0, 0.0, 19.12], [2.56, 3.63, 19.12], [-0.08, 2.63, 19.24], [-1.37, 6.26, 21.23], [-1.3, 3.63, 21.34], [-6.45, 7.27, 21.34], [-6.39, 10.09, 21.46], [0.03, 2.85, 23.46], [2.52, 3.66, 23.51], [0.01, 0.03, 23.57], [2.5, 6.28, 23.71], [-6.54, 9.82, 25.52], [-6.47, 7.22, 25.94], [-1.35, 3.62, 25.82], [-1.26, 6.46, 25.89], [2.41, 6.31, 27.98], [4.88, 7.18, 27.87], [2.45, 3.49, 27.8], [-0.19, 2.55, 28.19], [1.07, 10.03, 7.78], [-6.89, 7.48, 8.54], [-4.22, 11.2, 8.53], [-9.18, 6.55, 7.74], [-5.07, 6.46, 10.13], [-2.51, 7.2, 10.09], [-5.17, 3.64, 10.22], [-2.65, 9.84, 10.39], [-3.98, 13.54, 12.32], [-3.89, 10.9, 12.45], [1.26, 7.27, 12.45], [-3.8, 2.82, 12.57], [-2.54, 10.09, 14.56], [-0.03, 10.9, 14.68], [-2.6, 7.27, 14.68], [-5.23, 6.26, 14.8], [1.19, 9.9, 16.78], [-6.45, 7.27, 16.9], [-3.89, 10.9, 16.9], [-8.95, 6.46, 17.02], [-5.1, 6.46, 19.0], [-2.6, 7.27, 19.12], [-0.03, 10.9, 19.12], [-2.67, 9.9, 19.24], [-3.97, 13.53, 21.23], [-3.89, 10.9, 21.34], [1.26, 7.27, 21.34], [-3.8, 2.82, 21.46], [-2.53, 10.07, 23.4], [-0.04, 10.89, 23.57], [-2.64, 7.25, 23.55], [-5.28, 6.25, 23.74], [1.13, 9.9, 25.72], [1.23, 7.27, 25.8], [-3.89, 10.83, 25.74], [-8.99, 6.38, 25.91], [-5.02, 6.66, 28.16], [-2.55, 7.59, 27.88], [-5.27, 3.87, 27.93], [-2.81, 10.17, 28.26], [-2.33, 4.49, 52.73], [-7.95, 8.49, 52.62], [-2.77, 6.74, 51.9], [-5.68, 8.82, 51.8], [-1.1, 1.22, 51.73], [-5.0, 6.67, 50.82], [-1.79, 3.35, 50.68], [-9.24, 8.59, 50.6], [-4.07, 3.0, 49.87], [-8.76, 6.33, 49.74], [1.07, 4.57, 47.85], [-3.64, 7.87, 47.6], [1.54, 2.31, 47.0], [-5.9, 7.52, 46.81], [-2.73, 4.22, 46.78], [-6.61, 9.67, 45.8], [-2.03, 2.07, 45.77], [-4.89, 4.13, 45.59], [0.23, 2.41, 44.98], [-5.36, 6.39, 44.73], [-2.3, 4.4, 42.93], [-7.89, 8.38, 42.69], [-2.77, 6.66, 42.08], [-5.63, 8.72, 41.89], [-1.05, 1.12, 41.88], [-4.92, 6.58, 40.88], [-1.75, 3.27, 40.86], [-9.2, 8.48, 40.67], [-4.01, 2.93, 40.07], [-8.74, 6.22, 39.82], [1.07, 4.57, 38.03], [-3.64, 7.87, 37.79], [1.54, 2.31, 37.18], [-5.9, 7.52, 36.99], [-2.73, 4.22, 36.97], [-6.61, 9.67, 35.98], [-2.03, 2.07, 35.96], [-4.89, 4.13, 35.77], [0.23, 2.41, 35.16], [-5.36, 6.39, 34.92], [-1.96, 4.72, 33.0], [-7.82, 8.26, 32.87], [-2.15, 6.87, 32.01], [-5.5, 8.25, 32.16], [-1.01, 1.24, 31.84], [-5.16, 6.3, 30.97], [-1.58, 3.37, 30.83], [-9.02, 8.52, 30.81], [1.14, 9.95, 30.07], [-3.64, 13.52, 29.84], [0.23, 8.12, 52.73], [-5.39, 12.12, 52.62], [-0.21, 10.38, 51.9], [-3.12, 12.45, 51.8], [1.46, 4.85, 51.73], [-2.44, 10.3, 50.82], [0.77, 6.98, 50.68], [-6.68, 12.22, 50.6], [-1.5, 6.63, 49.87], [-6.2, 9.96, 49.74], [-1.49, 0.93, 47.85], [-6.2, 4.24, 47.6], [4.1, 5.94, 47.0], [-3.34, 11.16, 46.81], [-0.17, 7.85, 46.78], [-4.05, 13.3, 45.8], [0.53, 5.71, 45.77], [-2.33, 7.76, 45.59], [2.79, 6.05, 44.98], [-2.8, 10.02, 44.73], [0.26, 8.04, 42.93], [-5.33, 12.01, 42.69], [-0.2, 10.3, 42.08], [-3.07, 12.36, 41.89], [1.51, 4.75, 41.88], [-2.36, 10.21, 40.88], [0.81, 6.9, 40.86], [-6.64, 12.11, 40.67], [-1.45, 6.56, 40.07], [-6.18, 9.85, 39.82], [-1.49, 0.93, 38.03], [-6.2, 4.24, 37.79], [4.1, 5.94, 37.18], [-3.34, 11.16, 36.99], [-0.17, 7.85, 36.97], [-4.05, 13.3, 35.98], [0.53, 5.71, 35.96], [-2.33, 7.76, 35.77], [2.79, 6.05, 35.16], [-2.8, 10.02, 34.92], [-0.11, 7.87, 33.0], [-5.31, 11.76, 32.79], [-0.16, 10.17, 32.27], [-3.11, 12.46, 32.05], [1.56, 4.63, 31.58], [-2.36, 10.19, 31.34], [1.16, 6.74, 30.38], [-6.47, 11.92, 30.7], [-1.18, 6.33, 29.72], [-6.32, 9.72, 29.67]], "largest_force_eV_per_A": 0.225}, "notes_on_the_results": {"warnings": ["r²SCAN all but closes ZnSnSb₂'s gap, so its edges are less sure.", "The crystals have begun to react or mix, and the values include that. These atoms have lost at least half of their shortest bonds to their own crystal, and are bonded to the other: 1 Se of As₂Se₃ (from As to Sb)."]}, "run_times": ["structure search with the learned potential PET-MAD and D3 (180 atoms): 364 s on 16 vCPUs (AMD EPYC).", "r²SCAN+rVV10 potentials and edges of a bulk crystal in our DFT code, 2 runs (8 to 20 atoms): 7 to 10 s each on 16 vCPUs (AMD EPYC).", "HSE06 band edges of a bulk crystal in our DFT code, 2 runs (8 to 20 atoms): 34 to 35 s each on 16 vCPUs (AMD EPYC, Intel Xeon).", "r²SCAN+rVV10 relaxation of a slab in our DFT code, 3 runs (80 to 180 atoms): 80 to 1,567 s each on 16 vCPUs (AMD EPYC).", "r²SCAN+rVV10 single point of a slab in our DFT code, 3 runs (80 to 180 atoms): 78 to 947 s each on 16 vCPUs (AMD EPYC, Intel Xeon)."]}